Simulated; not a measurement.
{"material": "Pnnm RuAs₂(001) on P6₃/mmc LiO(0001)", "family": "junctions of semiconductors and insulators", "design": {"substrate": "LiO", "film": "RuAs2", "fit": 1}, "method": "One abrupt interface between two stoichiometric slabs in vacuum, at 0 K, with the film strained to the substrate. Indices are on the axes of each space group's standard setting. Each crystal was relaxed beforehand in r²SCAN+rVV10 in VASP. The learned potential PET-MAD ranked its faces and endings, and with D3 chose the arrangement, and but for magnetic metals and some other magnets set the film's thinning and inner displacements and each slab's far face, which DFT holds as they are. r²SCAN+rVV10 in our DFT code (PAW, 480 eV, dipole correction) relaxed up to 6 Å on each side of the interface, and the same atoms of each slab alone, for up to three pairs of endings. The values are those of the pair with the highest work of separation less the cost of its two cuts, which is the potential's less what the bare slabs gain in DFT. Band edges are those of the unstrained bulk crystals in HSE06, plus any spin–orbit shift from r²SCAN in VASP, lined up by the atoms' potentials in each slab's middle, and followed to the interface along any field there.", "check_against_measurements": {"summary": "The valence offsets were compared with published measurements on 103 pairs, whatever face was measured, and the conduction offsets on 40, many of them derived from measured gaps. They were 0.91 and 0.93 eV off (root mean square). Half of the valence offsets were within 0.38 eV, but 19 missed by over 1 eV, and the worst by 3.9 eV. Sorted afterwards, those with a face that is said to be made neutral by a partly filled plane, or with a warning of a field, did no better than predicting no change, and those with a gap of over 6 eV were about 1.2 eV off. The work and the dipole are unchecked. About a fifth of the library was added after this comparison: most of its magnets, ordered alloys and semimetals, every crystal of over 24 atoms, and those with Pr, Nd or a noble gas.", "properties": {"valence offset": {"bar": "missed, with a mean error in a change of 0.92 eV, against a bar of 0.35 and 1.76 for predicting no change", "least_change_taken_as_resolved": "0.95 eV"}, "conduction offset": {"bar": "missed, with a mean error in a change of 0.70 eV, against a bar of 0.35 and 1.42 for predicting no change", "least_change_taken_as_resolved": "0.95 eV"}}}, "warnings": ["Nothing tests how far the two crystals would react in time, or whether this interface could be grown. Other faces, endings or oxygen contents can give very different values."], "caution": "Some of these results are doubtful; see the notes after them.", "substrate": {"formula": "LiO", "space_group": "P6_3/mmc", "lattice_lengths_A": [3.1, 3.1, 7.562], "face": "(0001)", "cells_in_the_ending": 2, "outer_planes_before_relaxing": "Li, O₂ at 1.1 Å, Li₂ at 1.9 Å, O₂ at 2.7 Å", "on_the_relaxed_bare_face": "each element's outermost atom lies at a depth of 0.0 Å for Li and 0.6 Å for O", "hse06_gap_eV": 4.36, "r2scan_rvv10_gap_without_spin_orbit_coupling_eV": 2.72, "spin_orbit_coupling_included": false, "bare_ionisation_energy_eV": 4.11, "bare_electron_affinity_eV": -0.25}, "film": {"formula": "RuAs2", "space_group": "Pnnm", "lattice_lengths_A": [5.427, 6.193, 2.992], "face": "(001)", "cells_in_the_ending": 1, "outer_planes_before_relaxing": "RuAs₂, RuAs₂ at 1.5 Å, RuAs₂ at 3.0 Å", "on_the_relaxed_bare_face": "each element's outermost atom lies at a depth of 0.0 Å for As and 0.1 Å for Ru", "note": "The lattice lengths are the unstrained crystal's, and the bare levels the strained film's.", "hse06_gap_eV": 1.0, "r2scan_rvv10_gap_without_spin_orbit_coupling_eV": 0.62, "spin_orbit_coupling_included": true, "bare_ionisation_energy_eV": 5.22, "bare_electron_affinity_eV": 4.23}, "fit": "1 cell of RuAs₂(001) on 4 of LiO(0001), with [100] along [01-10], in 33.3 Å² and 125 atoms; the film is strained by +0.1% and −1.1% in the plane and +0.4% along its normal", "values": {"valence_offset_eV": 0.57, "conduction_offset_eV": -2.79, "work_of_separation_J_per_m2": 2.72, "shortest_distance_across_A": 1.74, "interface_dipole_eV": 1.68, "alignment": "straddling (type I), with the lower conduction edge in RuAs₂ and the higher valence edge in RuAs₂"}, "standard_errors": {}, "definitions": {"valence_offset_eV": "The film's valence edge less the substrate's.", "conduction_offset_eV": "The film's conduction edge less the substrate's.", "work_of_separation_J_per_m2": "The energy to part the interface into two relaxed slabs, with the film still strained.", "shortest_distance_across_A": "The shortest distance between an atom of the substrate and one of the film.", "interface_dipole_eV": "How far joining raises the film's levels against the substrate's, from where a common vacuum level puts them."}, "search": ["the learned potential PET-MAD, with D3's dispersion, relaxed 32 placings, and has a work of separation of 2.73 J/m² for this one", "LiO(0001) is made neutral by a partly filled outer plane, and ends, before relaxing and in 2 cells of its face, in Li, O₂ at 1.1 Å, Li₂ at 1.9 Å, O₂ at 2.7 Å", "RuAs₂ ends, before relaxing and in one cell of its face, in RuAs₂, RuAs₂ at 1.5 Å, RuAs₂ at 3.0 Å"], "other_endings": [], "bonding": "shortest distance across 1.74 Å (As–O, the film's atom first); contacts within 1.17 times their covalent radii and 0.7 Å of both atoms' shortest: As–O 6.0 per nm² at 1.74 Å, Ru–O 9.0 per nm² at 2.07–2.22 Å", "structure": {"cell_A": [[-4.651, -2.685, 0.0], [3.1, -5.37, 0.0], [0.0, 0.0, 56.0]], "symbols": "Li O O Li Li O O Li Li O O Li Li O O Li Li O O Li Li O O Li Li O O Li Li O O Li Li O O Li Li O O Li Li O O Li Li O O Li Li O O Li Li O O Li Li O O Li Li O O Li Li O O Li Li O O Li Li O O Li Li O O Li Ru As As Ru As As Ru As As Ru As As Ru As As Ru As As Ru As As Ru As As Ru As As Ru As As Ru As As Ru As As Ru As As Ru As As Ru As As", "substrate_atoms": 80, "positions_from_the_learned_potential_A": [[1.52, -2.71, 7.38], [-1.48, -0.86, 8.11], [-3.14, -3.61, 7.96], [-0.08, -1.84, 8.86], [-1.46, -4.42, 8.64], [-1.53, -0.89, 9.64], [-3.13, -3.59, 9.48], [-3.09, -5.37, 10.66], [-1.56, -2.69, 10.67], [-0.0, -1.79, 11.78], [-1.55, -4.48, 11.78], [-1.55, -0.9, 12.55], [-3.1, -3.58, 12.55], [-0.0, -1.79, 13.32], [-1.55, -4.48, 13.32], [1.55, -2.69, 14.44], [-1.55, -2.69, 14.44], [-1.55, -0.9, 15.56], [-3.1, -3.58, 15.56], [-0.0, -1.79, 16.33], [-1.55, -4.48, 16.33], [-1.55, -0.9, 17.1], [-3.1, -3.58, 17.1], [1.55, -2.69, 18.22], [-1.55, -2.69, 18.22], [-0.0, -1.79, 19.34], [-1.55, -4.48, 19.34], [-1.55, -0.9, 20.11], [-3.1, -3.58, 20.11], [-0.04, -1.78, 20.84], [-1.56, -4.51, 20.85], [1.16, -2.57, 22.13], [-1.65, -3.08, 22.21], [1.97, -5.98, 24.82], [-3.24, -3.63, 23.15], [0.27, -2.06, 24.22], [-1.76, -4.18, 24.27], [1.66, -5.88, 26.28], [-2.81, -3.36, 25.86], [-1.38, -2.26, 25.85], [-0.03, -0.02, 7.38], [0.07, -3.54, 8.11], [-1.59, -6.29, 7.96], [1.47, -4.53, 8.86], [0.09, -7.1, 8.64], [0.02, -3.57, 9.64], [-1.58, -6.28, 9.48], [-4.64, -2.68, 10.66], [-0.01, -5.38, 10.67], [1.55, -4.48, 11.78], [-0.0, -7.16, 11.78], [-0.0, -3.58, 12.55], [-1.55, -6.27, 12.55], [1.55, -4.48, 13.32], [-0.0, -7.16, 13.32], [0.0, 0.0, 14.44], [-0.0, -5.37, 14.44], [-0.0, -3.58, 15.56], [-1.55, -6.27, 15.56], [1.55, -4.48, 16.33], [-0.0, -7.16, 16.33], [-0.0, -3.58, 17.1], [-1.55, -6.27, 17.1], [0.0, 0.0, 18.22], [-0.0, -5.37, 18.22], [1.55, -4.48, 19.34], [-0.0, -7.16, 19.34], [-0.0, -3.58, 20.11], [-1.55, -6.27, 20.11], [1.55, -4.47, 20.87], [0.0, -7.16, 20.86], [-4.34, -2.87, 21.89], [0.01, -5.04, 21.97], [-0.06, -3.66, 23.21], [-1.51, -6.13, 24.8], [1.38, -4.09, 24.41], [-3.89, -2.54, 24.56], [0.14, -3.36, 25.87], [-1.49, -6.05, 26.27], [0.01, -5.31, 25.62], [2.57, -4.69, 48.49], [-3.3, -3.51, 48.62], [0.69, -3.19, 48.62], [-1.3, -3.35, 47.13], [1.45, -6.3, 47.18], [-0.96, -5.78, 47.18], [2.57, -4.69, 45.64], [-3.26, -3.51, 45.66], [0.65, -3.19, 45.65], [-1.3, -3.35, 44.16], [1.46, -6.3, 44.16], [-0.96, -5.78, 44.16], [2.57, -4.7, 42.66], [-3.25, -3.51, 42.65], [0.65, -3.18, 42.66], [-1.3, -3.35, 41.15], [1.46, -6.3, 41.15], [-0.96, -5.78, 41.15], [2.57, -4.7, 39.65], [-3.25, -3.51, 39.65], [0.65, -3.18, 39.65], [-1.3, -3.35, 38.15], [1.46, -6.3, 38.15], [-0.96, -5.78, 38.15], [2.57, -4.7, 36.65], [-3.25, -3.51, 36.65], [0.65, -3.18, 36.65], [-1.3, -3.35, 35.15], [1.46, -6.3, 35.15], [-0.96, -5.78, 35.15], [2.57, -4.7, 33.65], [-3.25, -3.51, 33.65], [0.65, -3.18, 33.65], [-1.3, -3.35, 32.17], [1.46, -6.3, 32.14], [-0.96, -5.78, 32.13], [2.58, -4.7, 30.67], [-3.23, -3.51, 30.64], [0.63, -3.19, 30.64], [-1.3, -3.35, 29.2], [1.49, -6.28, 29.11], [-0.98, -5.78, 29.1], [2.58, -4.69, 27.68], [-3.21, -3.51, 27.53], [0.6, -3.2, 27.55]], "relaxed_positions_A": [[1.52, -2.71, 7.38], [-1.48, -0.86, 8.11], [-3.14, -3.61, 7.96], [-0.08, -1.84, 8.86], [-1.46, -4.42, 8.64], [-1.53, -0.89, 9.64], [-3.13, -3.59, 9.48], [-3.09, -5.37, 10.66], [-1.56, -2.69, 10.67], [0.0, -1.79, 11.78], [-1.55, -4.48, 11.78], [-1.55, -0.9, 12.55], [-3.1, -3.58, 12.55], [0.0, -1.79, 13.32], [-1.55, -4.48, 13.32], [1.55, -2.69, 14.44], [-1.55, -2.69, 14.44], [-1.55, -0.9, 15.56], [-3.1, -3.58, 15.56], [0.0, -1.79, 16.33], [-1.55, -4.48, 16.33], [-1.55, -0.9, 17.1], [-3.1, -3.58, 17.1], [1.55, -2.69, 18.22], [-1.55, -2.69, 18.22], [0.0, -1.79, 19.34], [-1.55, -4.48, 19.34], [-1.55, -0.9, 20.11], [-3.1, -3.58, 20.11], [-0.02, -1.79, 20.86], [-1.56, -4.5, 20.86], [1.26, -2.63, 22.07], [-1.61, -2.96, 22.11], [2.11, -6.11, 24.65], [-3.16, -3.62, 23.24], [0.31, -2.17, 24.2], [-1.59, -4.26, 23.99], [1.55, -5.6, 25.94], [-3.35, -2.61, 26.35], [-1.56, -2.08, 25.87], [-0.03, -0.02, 7.38], [0.07, -3.54, 8.11], [-1.59, -6.29, 7.96], [1.47, -4.53, 8.86], [0.09, -7.1, 8.64], [0.02, -3.57, 9.64], [-1.58, -6.28, 9.48], [-4.64, -2.68, 10.66], [-0.01, -5.38, 10.67], [1.55, -4.48, 11.78], [0.0, -7.16, 11.78], [0.0, -3.58, 12.55], [-1.55, -6.27, 12.55], [1.55, -4.48, 13.32], [0.0, -7.16, 13.32], [0.0, 0.0, 14.44], [0.0, -5.37, 14.44], [0.0, -3.58, 15.56], [-1.55, -6.27, 15.56], [1.55, -4.48, 16.33], [0.0, -7.16, 16.33], [0.0, -3.58, 17.1], [-1.55, -6.27, 17.1], [0.0, 0.0, 18.22], [0.0, -5.37, 18.22], [1.55, -4.48, 19.34], [0.0, -7.16, 19.34], [0.0, -3.58, 20.11], [-1.55, -6.27, 20.11], [1.57, -4.47, 20.87], [0.02, -7.16, 20.88], [-4.33, -2.88, 21.93], [0.04, -5.09, 21.9], [0.02, -3.73, 23.17], [-1.63, -6.07, 24.76], [1.35, -4.32, 24.38], [-3.95, -2.52, 24.53], [-0.14, -3.33, 25.96], [-1.97, -5.77, 26.17], [-0.26, -5.28, 25.8], [2.59, -4.69, 48.48], [-3.28, -3.51, 48.61], [0.71, -3.18, 48.61], [-1.28, -3.35, 47.12], [1.47, -6.29, 47.17], [-0.94, -5.77, 47.17], [2.59, -4.69, 45.62], [-3.24, -3.51, 45.65], [0.67, -3.18, 45.64], [-1.29, -3.35, 44.15], [1.47, -6.29, 44.15], [-0.95, -5.77, 44.15], [2.59, -4.69, 42.65], [-3.24, -3.51, 42.64], [0.66, -3.18, 42.64], [-1.29, -3.35, 41.14], [1.47, -6.3, 41.14], [-0.95, -5.77, 41.14], [2.59, -4.69, 39.64], [-3.24, -3.51, 39.64], [0.66, -3.18, 39.64], [-1.29, -3.35, 38.14], [1.47, -6.3, 38.14], [-0.95, -5.77, 38.14], [2.59, -4.69, 36.64], [-3.24, -3.51, 36.64], [0.66, -3.18, 36.64], [-1.29, -3.35, 35.14], [1.47, -6.3, 35.14], [-0.95, -5.77, 35.14], [2.59, -4.69, 33.64], [-3.24, -3.51, 33.64], [0.66, -3.18, 33.64], [-1.29, -3.35, 32.14], [1.47, -6.29, 32.12], [-0.94, -5.77, 32.13], [2.59, -4.69, 30.61], [-3.26, -3.52, 30.69], [0.66, -3.18, 30.65], [-1.3, -3.36, 29.22], [1.5, -6.28, 29.06], [-0.94, -5.78, 29.08], [2.63, -4.64, 27.52], [-3.21, -3.63, 27.77], [0.49, -3.27, 27.58]], "largest_force_eV_per_A": 0.042}, "notes_on_the_results": {"warnings": ["LiO's bare levels, and so the dipole, are those of its partly filled plane, and may be far from a real surface's. So may the line-up, where the crystals hardly bond.", "Alone, the slab of RuAs₂ has states deep in its gap, as a face that isn't fully reconstructed does. Its bare levels, the dipole and the work may therefore be far from a real surface's, and so may the line-up where the crystals hardly bond.", "The joined cell has rearranged, moving an atom of O in LiO by 2.0 Å, and another search could end elsewhere.", "The crystals have begun to react or mix, and the values include that. These atoms have lost at least half of their shortest bonds to their own crystal, and are bonded to the other: 2 O of LiO (from O to As)."]}, "run_times": ["structure search with the learned potential PET-MAD and D3 (125 atoms): 310 s on 16 vCPUs (Intel Xeon).", "r²SCAN+rVV10 potentials and edges of a bulk crystal in our DFT code, 2 runs (6 to 8 atoms): 4 to 9 s each on 16 vCPUs (AMD EPYC).", "HSE06 band edges of a bulk crystal in our DFT code, 2 runs (6 to 8 atoms): 3 to 8 s each on 16 vCPUs (AMD EPYC).", "r²SCAN+rVV10 relaxation of a slab in our DFT code, 3 runs (45 to 125 atoms): 57 to 1,061 s each on 16 vCPUs (AMD EPYC).", "r²SCAN+rVV10 single point of a slab in our DFT code, 3 runs (45 to 125 atoms): 26 to 115 s each on 16 vCPUs (AMD EPYC)."]}